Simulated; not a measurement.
{"series": "Reactions with Si2Cl6 in the gas: silylation, by its Si–SiCl3, at a precursor's CH3", "what_changes": "the precursor, which may be a fragment of one or the product of its earlier exchanges, and may never have been made", "about": "These values are gathered from the members' own records, and the series may have further members that aren't given here. A pair of members is compared in the methods that have both. The methods disagree on it if two put it in opposite orders, each by more than any stated margin, and it's otherwise too close to tell if one is within that margin. Signs are counted likewise. A percentage is null where the mean size is within the margin. Agreement between methods doesn't show that they're right.", "quantities": [{"quantity": "the reaction's enthalpy at 298 K, in kJ/mol", "methods_and_checks": ["Single points in def2-TZVPD in PySCF, on ωB97X-D3(BJ) structures (or in a few cases ωB97X-V's) that the learned potential OrbMol-v2 proposed, with harmonic thermal terms. Each is one reaction of free molecules in the gas, which was listed by rule, and the pair may react faster in another way. Against measurements on small molecules, ωB97M-V missed three of our five marks. Its reaction enthalpies are off by 7 kJ/mol on average (8%) in 27 cases with no transition metal, which passed, and by 20 (24%) in 14 with one, which missed. Its 16 rates of abstraction are off threefold on average, which passed. Its 12 other rates are off twentyfold, and their changes between like cases by 106%, which missed. The worst are its only two of transition metals: Ti(NMe2)4 with NH3 is ten million times too slow, for no known reason, and Fe(CO)4 with H2, which changes spin, 20,000 times too fast. Its 20 activation energies are off by 7 kJ/mol (42%), which missed. In that order CCSD(T), which lacks that Ti case, is off by 6%, 16%, elevenfold, eightfold and 21%. Four more cases have no calculated rate. Nearly all the rates are of silanes and germanes, and none is of Mo, W, Ru, Rh or Ir, nor of an exchange between centres, a silylation, an addition to an oxo or a transfer of O."], "members": [{"member": "Al(CH3)2Cl + Si2Cl6 → Al(SiCl3)(CH3)Cl + SiCl3CH3", "ωB97M-V": -22.1, "PW6B95-D3(BJ)": -22.7, "PBE0-D3(BJ)": -23.2, "r²SCAN-D4": -20.9}, {"member": "Al(CH3)3 + Si2Cl6 → Al(SiCl3)(CH3)2 + SiCl3CH3", "ωB97M-V": -36.6, "PW6B95-D3(BJ)": -36.5, "PBE0-D3(BJ)": -37.3, "r²SCAN-D4": -34.6}, {"member": "AlH(CH3)2 + Si2Cl6 → AlH(SiCl3)(CH3) + SiCl3CH3", "ωB97M-V": -30.8, "PW6B95-D3(BJ)": -30.6, "PBE0-D3(BJ)": -31.3, "r²SCAN-D4": -29.0}, {"member": "Ga(CH3)3 + Si2Cl6 → Ga(SiCl3)(CH3)2 + SiCl3CH3", "ωB97M-V": -60.8, "PW6B95-D3(BJ)": -57.8, "PBE0-D3(BJ)": -56.8, "r²SCAN-D4": -57.4}, {"member": "In(CH3)3 + Si2Cl6 → In(SiCl3)(CH3)2 + SiCl3CH3", "note": "Its own record has doubts.", "ωB97M-V": -83.4, "PW6B95-D3(BJ)": -80.6, "PBE0-D3(BJ)": -79.1, "r²SCAN-D4": -79.3}, {"member": "Pt(CH3)2(cod) + Si2Cl6 → Pt(SiCl3)(CH3)(cod) + SiCl3CH3 (cod is 1,5-cyclooctadiene, C8H12)", "note": "Its own record has doubts.", "ωB97M-V": -162.6, "PW6B95-D3(BJ)": -154.5, "PBE0-D3(BJ)": -147.5, "r²SCAN-D4": -144.6}, {"member": "Pt(MeCp)(CH3)3 + Si2Cl6 → Pt(SiCl3)(MeCp)(CH3)2 + SiCl3CH3 (MeCp is methylcyclopentadienyl, C6H7)", "note": "Its own record has doubts.", "ωB97M-V": -182.5, "PW6B95-D3(BJ)": -172.3, "PBE0-D3(BJ)": -170.1, "r²SCAN-D4": -168.4}, {"member": "Ti(CH3)Cl3 + Si2Cl6 → Ti(SiCl3)Cl3 + SiCl3CH3", "ωB97M-V": -27.2, "PW6B95-D3(BJ)": -23.8, "PBE0-D3(BJ)": -20.3, "r²SCAN-D4": -16.4}], "agreement": {"margin": 4.0, "all methods": {"on_each_member's_sign": {"agree": 8, "disagree": 0}, "on_each_pair's_order": {"agree": 26, "disagree": 1, "too_close_to_tell": 1}}, "PW6B95-D3(BJ) against ωB97M-V": {"on_each_member's_sign": {"agree": 8, "disagree": 0}, "on_each_pair's_order": {"agree": 26, "disagree": 0, "too_close_to_tell": 2}, "mean_difference": 3.4, "mean_absolute_difference_as_percent_of_the_mean_size": 4.7, "mean_absolute_difference_in_changes_between_members_as_percent_of_their_mean_size": 6.3}, "PBE0-D3(BJ) against ωB97M-V": {"on_each_member's_sign": {"agree": 8, "disagree": 0}, "on_each_pair's_order": {"agree": 26, "disagree": 0, "too_close_to_tell": 2}, "mean_difference": 5.05, "mean_absolute_difference_as_percent_of_the_mean_size": 7.4, "mean_absolute_difference_in_changes_between_members_as_percent_of_their_mean_size": 10.2}, "r²SCAN-D4 against ωB97M-V": {"on_each_member's_sign": {"agree": 8, "disagree": 0}, "on_each_pair's_order": {"agree": 26, "disagree": 1, "too_close_to_tell": 1}, "mean_difference": 6.93, "mean_absolute_difference_as_percent_of_the_mean_size": 9.1, "mean_absolute_difference_in_changes_between_members_as_percent_of_their_mean_size": 10.4}}}, {"quantity": "the enthalpy of the fastest path's highest saddle over the free reactants at 298 K, in kJ/mol", "methods_and_checks": ["Single points in def2-TZVPD in PySCF, on ωB97X-D3(BJ) structures (or in a few cases ωB97X-V's) that the learned potential OrbMol-v2 proposed, with harmonic thermal terms. Each is one reaction of free molecules in the gas, which was listed by rule, and the pair may react faster in another way. Against measurements on small molecules, ωB97M-V missed three of our five marks. Its reaction enthalpies are off by 7 kJ/mol on average (8%) in 27 cases with no transition metal, which passed, and by 20 (24%) in 14 with one, which missed. Its 16 rates of abstraction are off threefold on average, which passed. Its 12 other rates are off twentyfold, and their changes between like cases by 106%, which missed. The worst are its only two of transition metals: Ti(NMe2)4 with NH3 is ten million times too slow, for no known reason, and Fe(CO)4 with H2, which changes spin, 20,000 times too fast. Its 20 activation energies are off by 7 kJ/mol (42%), which missed. In that order CCSD(T), which lacks that Ti case, is off by 6%, 16%, elevenfold, eightfold and 21%. Four more cases have no calculated rate. Nearly all the rates are of silanes and germanes, and none is of Mo, W, Ru, Rh or Ir, nor of an exchange between centres, a silylation, an addition to an oxo or a transfer of O."], "members": [{"member": "Al(CH3)2Cl + Si2Cl6 → Al(SiCl3)(CH3)Cl + SiCl3CH3", "ωB97M-V": 99.3, "PW6B95-D3(BJ)": 88.4, "PBE0-D3(BJ)": 90.3, "r²SCAN-D4": 98.7}, {"member": "Al(CH3)3 + Si2Cl6 → Al(SiCl3)(CH3)2 + SiCl3CH3", "ωB97M-V": 83.8, "PW6B95-D3(BJ)": 73.6, "PBE0-D3(BJ)": 75.9, "r²SCAN-D4": 83.9}, {"member": "AlH(CH3)2 + Si2Cl6 → AlH(SiCl3)(CH3) + SiCl3CH3", "ωB97M-V": 85.9, "PW6B95-D3(BJ)": 74.3, "PBE0-D3(BJ)": 76.5, "r²SCAN-D4": 85.2}, {"member": "Ga(CH3)3 + Si2Cl6 → Ga(SiCl3)(CH3)2 + SiCl3CH3", "ωB97M-V": 103.4, "PW6B95-D3(BJ)": 95.9, "PBE0-D3(BJ)": 96.6, "r²SCAN-D4": 101.5}, {"member": "In(CH3)3 + Si2Cl6 → In(SiCl3)(CH3)2 + SiCl3CH3", "note": "Its own record has doubts.", "ωB97M-V": 83.4, "PW6B95-D3(BJ)": 74.8, "PBE0-D3(BJ)": 80.0, "r²SCAN-D4": 83.1}, {"member": "Pt(CH3)2(cod) + Si2Cl6 → Pt(SiCl3)(CH3)(cod) + SiCl3CH3 (cod is 1,5-cyclooctadiene, C8H12)", "note": "Its own record has doubts.", "ωB97M-V": 120.6, "PW6B95-D3(BJ)": 103.1, "PBE0-D3(BJ)": 117.1, "r²SCAN-D4": 127.9}, {"member": "Pt(MeCp)(CH3)3 + Si2Cl6 → Pt(SiCl3)(MeCp)(CH3)2 + SiCl3CH3 (MeCp is methylcyclopentadienyl, C6H7)", "note": "Its own record has doubts.", "ωB97M-V": 190.7, "PW6B95-D3(BJ)": 186.4, "PBE0-D3(BJ)": 193.8, "r²SCAN-D4": 205.8}], "agreement": {"margin": 4.0, "all methods": {"on_each_member's_sign": {"agree": 7, "disagree": 0}, "on_each_pair's_order": {"agree": 17, "disagree": 0, "too_close_to_tell": 4}}, "PW6B95-D3(BJ) against ωB97M-V": {"on_each_member's_sign": {"agree": 7, "disagree": 0}, "on_each_pair's_order": {"agree": 18, "disagree": 0, "too_close_to_tell": 3}, "mean_difference": -10.1, "mean_absolute_difference_as_percent_of_the_mean_size": 9.2, "mean_absolute_difference_in_changes_between_members_as_percent_of_their_mean_size": 12.1}, "PBE0-D3(BJ) against ωB97M-V": {"on_each_member's_sign": {"agree": 7, "disagree": 0}, "on_each_pair's_order": {"agree": 18, "disagree": 0, "too_close_to_tell": 3}, "mean_difference": -5.27, "mean_absolute_difference_as_percent_of_the_mean_size": 5.6, "mean_absolute_difference_in_changes_between_members_as_percent_of_their_mean_size": 12.9}, "r²SCAN-D4 against ωB97M-V": {"on_each_member's_sign": {"agree": 7, "disagree": 0}, "on_each_pair's_order": {"agree": 17, "disagree": 0, "too_close_to_tell": 4}, "mean_difference": 2.71, "mean_absolute_difference_as_percent_of_the_mean_size": 3.4, "mean_absolute_difference_in_changes_between_members_as_percent_of_their_mean_size": 16.4}}}]}